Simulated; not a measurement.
{"formula": "YRh2Pt", "space_group": "R-3m", "property": "plasma frequency and Fermi velocity", "method": {"name": "r²SCAN", "program": "The DFT code and BoltzTraP2 26.3.1", "known_error": "In our tests on 28 metals, its plasma frequencies missed the measured ones by 13% in the median and were mostly too high, most of all in the magnets Fe and FeSn, at 1.7 and 2.6 times the measured."}, "notes": ["BoltzTraP2 interpolated the bands from 290 irreducible k-points. The sums over the Fermi surface are at 300 K, without spin–orbit coupling. The plasma frequency is Drude's, unscreened. All electrons are taken to have one mean free path λ, which isn't calculated. Correlations that make electrons heavier are left out."], "values": {"plasma_frequency_eV": 3.36, "rms_fermi_velocity_1e5_m_per_s": 4.16, "resistivity_times_mean_free_path_1e-16_ohm_m2": 18.8, "lowest_plasma_frequency_eV": 3.22, "highest_plasma_frequency_eV": 3.42, "resistivity_times_mean_free_path_along_best_axis_1e-16_ohm_m2": 18.5, "resistivity_times_mean_free_path_along_worst_axis_1e-16_ohm_m2": 19.3}, "structure": {"cell": {"a": 5.252, "c": 26.299}, "sites": [["Y", "3a", 0, 0, 0], ["Y", "6c", 0, 0, 0.1384], ["Rh", "18h", 0.1653, 0.8347, 0.2499], ["Pt", "3b", 0, 0, 0.5], ["Pt", "6c", 0, 0, 0.3331]], "relaxed_in": "r²SCAN", "starting_structure": "a guess, made by putting other elements into another crystal's structure, and relaxing or resizing it with learned potentials"}, "ground_state": {"method": "r²SCAN", "program": "dft", "energy_above_hull_meV_per_atom": 0, "magnetic_order": "none"}, "notes_on_the_results": {"notes": ["The plasma frequency is 3.42 eV in the ab plane and 3.22 along c, with a root mean square of 3.36. On their own k-mesh, these sums have 0.44 states per eV and atom at the Fermi level.", "The resistivity times λ is 18.5 × 10⁻¹⁶ Ω m² in the ab plane and 19.3 along c, with a harmonic mean of 18.8."]}, "run_times": {"this_property": ["r²SCAN single point with band energies (12 atoms, 256 k-points, bands at 48 k-points): 26 s on 4 vCPUs (AMD EPYC).", "r²SCAN single point with band energies, 4 runs (12 atoms, 256 k-points): from 11 s (bands at 132 k-points) to 25 s (bands at 320 k-points) on 16 vCPUs (AMD EPYC), summing to 70 s.", "BoltzTraP2, band interpolation and Boltzmann transport, 3 runs (12 atoms, 10 bands): from 2 s (48 irreducible k-points) to 4 s (132 irreducible k-points) on 4 vCPUs (AMD EPYC), summing to 9 s.", "Together these used 21 vCPU-minutes."]}}